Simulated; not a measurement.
{"formula": "La3Y13O24", "space_group": "P1", "property": "orbital make-up of the electronic states", "method": {"name": "r²SCAN, with Löwdin's projections of the states", "program": "our DFT code", "known_error": "In our tests on 61 crystals, our DFT code and VASP agreed within 0.05 eV on a centre and 1 point on a share nine times in ten, but another choice of orbitals often changes a share by 10 to 60% of itself, and typically moves a centre by 0.1 eV, or by 0.3 for an early metal's d and 0.7 for a metal's p."}, "notes": ["Our DFT code projects the states on free atoms' orbitals, made orthogonal by Löwdin's method, and our own script averages over energy, so counts and shares are approximate.", "A shell's centre is the mean energy of the middle 80% of its filled states, over all its element's atoms, and its marks are the means around their 10% and 90% points. Its count includes its share of the bonds, so a formally empty shell has one too.", "What a shell has below the lowest energy that is counted, as in the 2s bands of N, O and F, is left out, so its count can be short.", "Energies are from the valence-band top, and states are counted down to −12 eV. A shell may have gaps between its marks, so its centre is a mean and needn't be a level. Weight in a distant band can pull a mark far out, and the centre too.", "The shares of the highest filled and the lowest empty state are means over any states that are degenerate with them. Those within 0.3 eV can differ, since a flatter band nearby can outweigh that state.", "The d shells of La and Y are wide enough to take in part of the neighbours' states, so their weight in the filled states can be too high.", "The f shell of La is empty in the free atom, so its count is mixed in from other states, and its weight in the filled states depends much on the projection.", "r²SCAN puts the empty f levels of La too low, so their share of the lowest empty states can be too high.", "The remaining notes are on the crystal's structure and ground state.", "The gap in r²SCAN is typically 20 to 30% too narrow, by our tests."], "caution": "Some of these results are doubtful; see the notes after them.", "values": {"filled_shells": {"La 5d": {"electrons_per_atom": 1.2, "centre_eV": -1.86, "lower_mark_eV": -2.6, "upper_mark_eV": -0.8}, "La 4f": {"electrons_per_atom": 0.2, "centre_eV": -0.94, "lower_mark_eV": -2.1, "upper_mark_eV": -0.2}, "Y 4d": {"electrons_per_atom": 1.2, "centre_eV": -1.85, "lower_mark_eV": -2.6, "upper_mark_eV": -0.8}, "O 2p": {"electrons_per_atom": 4.9, "centre_eV": -1.32, "lower_mark_eV": -2.4, "upper_mark_eV": -0.3}}, "shares_within_0.3_eV_of_the_valence_band_top_percent": {"O 2p": 92, "Y 4d": 2, "La 4f": 1, "La 5d": 1, "the rest": 4}, "shares_within_0.3_eV_of_the_conduction_band_bottom_percent": {"Y 4d": 22, "O 2p": 9, "La 4f": 8, "La 5d": 7, "the rest": 54}, "shares_of_the_highest_filled_state_percent": {"O 2p": 92, "Y 4d": 1, "La 4f": 1, "the rest": 5}, "shares_of_the_lowest_empty_state_percent": {"Y 4d": 19, "La 4f": 7, "O 2p": 6, "La 5d": 5, "the rest": 63}}, "structure": {"cell": {"a": 9.263, "b": 9.329, "c": 9.332, "alpha": 109.59, "beta": 109.28, "gamma": 109.35}, "sites": [["La", "1a", 0, 0, 0], ["La", "1a", 0.0277, 0.2178, 0.7434], ["La", "1a", 0.8031, 0.5248, 0.7754], ["Y", "1a", 0.0298, 0.7141, 0.2499], ["Y", "1a", 0.0654, 0.5035, 0.5595], ["Y", "1a", 0.251, 0.4723, 0.2846], ["Y", "1a", 0.2784, 0.2477, 0.5244], ["Y", "1a", 0.2828, 0.7508, 0.0289], ["Y", "1a", 0.315, 0.0319, 0.7738], ["Y", "1a", 0.4907, 0.9922, 0.4887], ["Y", "1a", 0.5254, 0.7843, 0.8089], ["Y", "1a", 0.5292, 0.2795, 0.3062], ["Y", "1a", 0.5603, 0.4986, 0.061], ["Y", "1a", 0.7414, 0.9621, 0.2731], ["Y", "1a", 0.7752, 0.7443, 0.5192], ["Y", "1a", 0.777, 0.2506, 0.036], ["O", "1a", 0.0053, 0.2168, 0.4729], ["O", "1a", 0.0113, 0.491, 0.3025], ["O", "1a", 0.0199, 0.2714, 0.0092], ["O", "1a", 0.0481, 0.9669, 0.7537], ["O", "1a", 0.0521, 0.4916, 0.7968], ["O", "1a", 0.0568, 0.7879, 0.05], ["O", "1a", 0.2348, 0.9761, 0.4935], ["O", "1a", 0.2585, 0.221, 0.2672], ["O", "1a", 0.2725, 0.7852, 0.7898], ["O", "1a", 0.2908, 0.716, 0.2663], ["O", "1a", 0.3218, 0.2912, 0.7936], ["O", "1a", 0.3216, 0.5208, 0.5624], ["O", "1a", 0.5067, 0.7047, 0.0151], ["O", "1a", 0.5075, 0.5187, 0.2849], ["O", "1a", 0.5156, 0.0172, 0.2525], ["O", "1a", 0.5337, 0.2354, 0.0565], ["O", "1a", 0.5392, 0.2655, 0.5557], ["O", "1a", 0.5539, 0.0152, 0.757], ["O", "1a", 0.7268, 0.7386, 0.744], ["O", "1a", 0.7357, 0.9749, 0.5239], ["O", "1a", 0.7688, 0.4758, 0.9984], ["O", "1a", 0.7748, 0.0185, 0.0664], ["O", "1a", 0.8069, 0.5049, 0.5045], ["O", "1a", 0.8188, 0.7588, 0.2952]], "relaxed_in": "r²SCAN", "starting_structure": "a guess, made by putting other elements into another crystal's structure, and relaxing or resizing it with learned potentials"}, "ground_state": {"method": "r²SCAN", "program": "our DFT code", "energy_above_hull_meV_per_atom": 16, "magnetic_order": "none"}, "notes_on_the_results": {"notes": ["The rest of the states lies in shells that aren't named, such as most elements' outer s, or in no orbital, as between the atoms. At the conduction-band bottom it is so large that the named shells are a poor description. Most metals' empty p shells aren't projected on, so their neighbours' counts and shares take in part of that weight."]}, "run_times": {"this_property": ["Our DFT code, r²SCAN single point with density of states (40 atoms, 4×4×4 k-mesh, 8×8×8 k-mesh for the density of states): 19 min on 16 vCPUs (AMD EPYC)."]}}